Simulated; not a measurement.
{"series": "Thermal ALD from Ru(acac)3 and Al(CH3CH(CH2)CH3)3", "what_changes": "the film or its face", "about": "These values are gathered from the members' own records, and the series may have further members that aren't given here. A pair of members is compared in the methods that have both. The methods disagree on it if two put it in opposite orders, each by more than any stated margin, and it's otherwise too close to tell if one is within that margin. Signs are counted likewise. A percentage is null where the mean size is within the margin. Agreement between methods doesn't show that they're right.", "quantities": [{"quantity": "the lowest temperature at which one dose of the precursor by itself leaves a C atom a nm² in broken ligands, in K", "methods_and_checks": ["Our own mean-field simulations of thermal ALD on one face of the film, every 25 °C from 50 to 650 °C, with rate constants from plane-wave DFT: rev-vdW-DF2's structures and vibrations, and each functional's single points. Doses are 10 Pa of the precursor for 2 s and 100 Pa of each co-reactant for 10 s. optB88-vdW is close kin to rev-vdW-DF2, and RPBE has no dispersion, which can give a molecule a false barrier to landing. The model has only the film's own surface and buries free carbon only where a quantity says so, so it can miss the decomposition that ends a real window. It assumes that by-products never return, so that an uphill cycle can run, that a dose of Si or B limits itself, and that just one layer of a compound film can react in a cycle, and mixes freely. It also assumes that H and a co-reactant's own species don't crowd the precursor's, though in DFT's layers they do. Many windows rest on that, so a note gives rev-vdW-DF2's value with shared crowding where it differs. Each cycle has its own list of steps, whose choice can change a carbon-bearing precursor's growth hundreds of times, and decide whether there is any. A full layer can jam, since a step's products need their whole size in it, which can give a false lack of growth. Growth can be very sensitive to those sizes: making one residue 7% smaller cut one cycle's a hundredfold, and giving fragments that differ only in H their own sizes, in place of one, moved some onsets by over 200 K, in several functionals alike. Growth counts as the film's where it's near its composition, the precursor doesn't go on depositing with its residues, and no one foreign solid stays favoured, with over one atom a nm² of its foreign elements on the face, through all the doses (in unlimited growth, the precursor's) of the last cycle, or of most of the last ones where they swing. One usually is after some dose, so a real film may be impure. Growth doesn't count as self-limited where a longer dose of the precursor, or of a co-reactant with Al or Zn, was found to raise the deposit steeply, to several layers. All four functionals put every checked deposition from a halide, a carbonyl or RuO4 too far uphill, by about half of its enthalpy's mean size, so a lack of growth, or etching, may be false even where they agree. This model missed our pass mark against published processes (70% of each outcome right, and temperatures within 50 K, better than guessing their median and 75% in order). So did an earlier version, whose cases guided its changes. It ran at its own doses, on flat faces, and is fitted to no case, but wasn't built blind to any. Growth counted, self-limited or not, at any temperature that the paper tried, unless one foreign solid stayed favoured. The figures are rev-vdW-DF2's. Its new cases are too few for a pass. Of 6 processes that grew the metal, it grew it in 3, but all of those are just old cases with one more dose. In 6 that grew an oxide or a nitride, it grew no metal, but nothing else either. For 7 precursors, its temperatures of decomposition were a mean 219 K from the published ones (42% of the absolute temperature; +162 K with its sign), or 120 K (23%; +40 K) if their carbon can become graphite, against 85 K for guessing their median. Many of the published ones are only upper bounds, and one is disputed. On the old cases, which are no test of the changes, it grew the metal in 19 of the 24 that did (RPBE in 4, and rev-vdW-DF2 in 2 if every adsorbate crowds every other), and wrongly in 3 of the 11 that didn't. It was off by 78 K (16%; +58 K) in 18 lowest reported temperatures of growth, against 47 K for guessing, and by 267 K (50%; +255 K) in 8 of decomposition, or 126 K (24%; +37 K) with graphite, against 86 K. Temperatures outside 50 to 650 °C count as those ends, and without graphite 9 of the 15 precursors didn't decompose below 650 °C. Most of the processes that grew the metal burn the ligands of Ru, Rh or Ir, and none confirms the model's growth from a chloride, or of a silicide or an aluminide. The model also missed our pass mark on published processes for Co, Cu, Ni, Pt, W and four nitrides, with no silicide or aluminide among them. They were listed beforehand, but the model was then changed after runs on closely related cycles, and a few weren't calculated. In rev-vdW-DF2 it grew the metal in 13 of 15 that did (7 if every adsorbate crowds every other, and 4 in RPBE), though two of those were only a Cu precursor's own decomposition. The count stayed at 13 until more of nitrogen's steps were added, which made it 14, but that came after these results had been seen, so the gain is no test. It grew the metal in just 2 of 12 more that had been set aside as poorer tests. It grew a conducting nitride in 2 of 10 that did, and only from 450 °C. Of 28 that gave an oxide, another nitride or nothing, it wrongly grew the conductor in 11 (4 with that crowding), and nothing in 14. With O₂ or O₃ as the only co-reactant, all 12 processes of Co, Cu, Ni and W really gave oxides, but it gave the metal in 7. It was off by a mean 122 K (23% of the absolute temperature; +89 K with its sign) in 11 lowest reported temperatures of growth, most of all on the nitrides, against 79 K for guessing their median. In 11 temperatures of decomposition, many only bounds and none on Cu or Ni, it was off by 264 K (51%; +264 K), or 135 K (26%; +84 K) with graphite, against 66 K. Those figures count as 650 °C the 2 that didn't grow below that, and the 7 that didn't decompose (1 with graphite)."], "members": [{"member": "RuAl(100)", "note": "Perhaps lower in rev-vdW-DF2, r²SCAN+rVV10 and optB88-vdW. The precursor's carbon has no sink in the model's main runs, so any that stays shuts the face, and limits the growth by assumption. A lack of deposition by the precursor alone, or a window's upper end, is therefore no sign that it's stable. In the other limit, if its carbon can also become graphite with no barrier, which may be too easy, the precursor alone still stops up to 650 °C in rev-vdW-DF2. Other residues, or fragments that don't reach bare C, can still shut the face, so that is no sign of stability either. Near or below the simulated amounts of O*, DFT's layers rebuild the face or react, so their saturation is unsure, and a real face may go on reacting.", "rev-vdW-DF2": 323.0, "r²SCAN+rVV10": 323.0, "optB88-vdW": 323.0, "RPBE": 348.0}, {"member": "RuAl(110)", "note": "None up to 923 K in RPBE. Perhaps lower in rev-vdW-DF2, r²SCAN+rVV10 and optB88-vdW. As the precursor lands, a ligand already lets go of much of its hold on the metal, so its binding includes that, and its first barriers aren't those of the whole molecule. Whether a search finds such a form is partly chance, and can make similar precursors' binding differ by over 2 eV. The precursor's carbon has no sink in the model's main runs, so any that stays shuts the face, and limits the growth by assumption. A lack of deposition by the precursor alone, or a window's upper end, is therefore no sign that it's stable. In the other limit, if its carbon can also become graphite with no barrier, which may be too easy, the precursor alone first goes on depositing at 500 °C in rev-vdW-DF2. Only bare C atoms and chains become graphite, so any other fragments can jam the face, and delay that by over 100 K.", "rev-vdW-DF2": 323.0, "r²SCAN+rVV10": 323.0, "optB88-vdW": 323.0}], "agreement": {"margin": 25.0, "all methods but RPBE": {"on_each_member's_sign": {"agree": 2, "disagree": 0}, "on_each_pair's_order": {"agree": 0, "disagree": 0, "too_close_to_tell": 1}}, "all methods": {"on_each_member's_sign": {"agree": 2, "disagree": 0}, "on_each_pair's_order": {"agree": 0, "disagree": 0, "too_close_to_tell": 1}}, "r²SCAN+rVV10 against rev-vdW-DF2": {"on_each_member's_sign": {"agree": 2, "disagree": 0}, "on_each_pair's_order": {"agree": 0, "disagree": 0, "too_close_to_tell": 1}, "mean_difference": 0.0, "mean_absolute_difference_as_percent_of_the_mean_size": 0.0, "mean_absolute_difference_in_changes_between_members_as_percent_of_their_mean_size": null}, "optB88-vdW against rev-vdW-DF2": {"on_each_member's_sign": {"agree": 2, "disagree": 0}, "on_each_pair's_order": {"agree": 0, "disagree": 0, "too_close_to_tell": 1}, "mean_difference": 0.0, "mean_absolute_difference_as_percent_of_the_mean_size": 0.0, "mean_absolute_difference_in_changes_between_members_as_percent_of_their_mean_size": null}}}, {"quantity": "the width of the film's window of self-limited growth up to 400 °C, in K (25 for each temperature in it)", "methods_and_checks": ["Our own mean-field simulations of thermal ALD on one face of the film, every 25 °C from 50 to 650 °C, with rate constants from plane-wave DFT: rev-vdW-DF2's structures and vibrations, and each functional's single points. Doses are 10 Pa of the precursor for 2 s and 100 Pa of each co-reactant for 10 s. optB88-vdW is close kin to rev-vdW-DF2, and RPBE has no dispersion, which can give a molecule a false barrier to landing. The model has only the film's own surface and buries free carbon only where a quantity says so, so it can miss the decomposition that ends a real window. It assumes that by-products never return, so that an uphill cycle can run, that a dose of Si or B limits itself, and that just one layer of a compound film can react in a cycle, and mixes freely. It also assumes that H and a co-reactant's own species don't crowd the precursor's, though in DFT's layers they do. Many windows rest on that, so a note gives rev-vdW-DF2's value with shared crowding where it differs. Each cycle has its own list of steps, whose choice can change a carbon-bearing precursor's growth hundreds of times, and decide whether there is any. A full layer can jam, since a step's products need their whole size in it, which can give a false lack of growth. Growth can be very sensitive to those sizes: making one residue 7% smaller cut one cycle's a hundredfold, and giving fragments that differ only in H their own sizes, in place of one, moved some onsets by over 200 K, in several functionals alike. Growth counts as the film's where it's near its composition, the precursor doesn't go on depositing with its residues, and no one foreign solid stays favoured, with over one atom a nm² of its foreign elements on the face, through all the doses (in unlimited growth, the precursor's) of the last cycle, or of most of the last ones where they swing. One usually is after some dose, so a real film may be impure. Growth doesn't count as self-limited where a longer dose of the precursor, or of a co-reactant with Al or Zn, was found to raise the deposit steeply, to several layers. All four functionals put every checked deposition from a halide, a carbonyl or RuO4 too far uphill, by about half of its enthalpy's mean size, so a lack of growth, or etching, may be false even where they agree. This model missed our pass mark against published processes (70% of each outcome right, and temperatures within 50 K, better than guessing their median and 75% in order). So did an earlier version, whose cases guided its changes. It ran at its own doses, on flat faces, and is fitted to no case, but wasn't built blind to any. Growth counted, self-limited or not, at any temperature that the paper tried, unless one foreign solid stayed favoured. The figures are rev-vdW-DF2's. Its new cases are too few for a pass. Of 6 processes that grew the metal, it grew it in 3, but all of those are just old cases with one more dose. In 6 that grew an oxide or a nitride, it grew no metal, but nothing else either. For 7 precursors, its temperatures of decomposition were a mean 219 K from the published ones (42% of the absolute temperature; +162 K with its sign), or 120 K (23%; +40 K) if their carbon can become graphite, against 85 K for guessing their median. Many of the published ones are only upper bounds, and one is disputed. On the old cases, which are no test of the changes, it grew the metal in 19 of the 24 that did (RPBE in 4, and rev-vdW-DF2 in 2 if every adsorbate crowds every other), and wrongly in 3 of the 11 that didn't. It was off by 78 K (16%; +58 K) in 18 lowest reported temperatures of growth, against 47 K for guessing, and by 267 K (50%; +255 K) in 8 of decomposition, or 126 K (24%; +37 K) with graphite, against 86 K. Temperatures outside 50 to 650 °C count as those ends, and without graphite 9 of the 15 precursors didn't decompose below 650 °C. Most of the processes that grew the metal burn the ligands of Ru, Rh or Ir, and none confirms the model's growth from a chloride, or of a silicide or an aluminide. The model also missed our pass mark on published processes for Co, Cu, Ni, Pt, W and four nitrides, with no silicide or aluminide among them. They were listed beforehand, but the model was then changed after runs on closely related cycles, and a few weren't calculated. In rev-vdW-DF2 it grew the metal in 13 of 15 that did (7 if every adsorbate crowds every other, and 4 in RPBE), though two of those were only a Cu precursor's own decomposition. The count stayed at 13 until more of nitrogen's steps were added, which made it 14, but that came after these results had been seen, so the gain is no test. It grew the metal in just 2 of 12 more that had been set aside as poorer tests. It grew a conducting nitride in 2 of 10 that did, and only from 450 °C. Of 28 that gave an oxide, another nitride or nothing, it wrongly grew the conductor in 11 (4 with that crowding), and nothing in 14. With O₂ or O₃ as the only co-reactant, all 12 processes of Co, Cu, Ni and W really gave oxides, but it gave the metal in 7. It was off by a mean 122 K (23% of the absolute temperature; +89 K with its sign) in 11 lowest reported temperatures of growth, most of all on the nitrides, against 79 K for guessing their median. In 11 temperatures of decomposition, many only bounds and none on Cu or Ni, it was off by 264 K (51%; +264 K), or 135 K (26%; +84 K) with graphite, against 66 K. Those figures count as 650 °C the 2 that didn't grow below that, and the 7 that didn't decompose (1 with graphite)."], "members": [{"member": "RuAl(100)", "note": "The precursor's carbon has no sink in the model's main runs, so any that stays shuts the face, and limits the growth by assumption. A lack of deposition by the precursor alone, or a window's upper end, is therefore no sign that it's stable. In the other limit, if its carbon can also become graphite with no barrier, which may be too easy, the precursor alone still stops up to 650 °C in rev-vdW-DF2. Other residues, or fragments that don't reach bare C, can still shut the face, so that is no sign of stability either. At 325 to 375 °C in optB88-vdW the cycles don't settle, but swing, and their mean is given. Such swings need the model's uniform layer, and may not be real. In rev-vdW-DF2 at 250 and 325 to 400 °C a dose converts or removes nearly all of the main solid in the one layer within reach, so with a deeper reach it might go on. Near or below the simulated amounts of O*, DFT's layers rebuild the face or react, so their saturation is unsure, and a real face may go on reacting.", "rev-vdW-DF2": 0.0, "r²SCAN+rVV10": 0.0, "optB88-vdW": 0.0, "RPBE": 0.0}, {"member": "RuAl(110)", "note": "As the precursor lands, a ligand already lets go of much of its hold on the metal, so its binding includes that, and its first barriers aren't those of the whole molecule. Whether a search finds such a form is partly chance, and can make similar precursors' binding differ by over 2 eV. The precursor's carbon has no sink in the model's main runs, so any that stays shuts the face, and limits the growth by assumption. A lack of deposition by the precursor alone, or a window's upper end, is therefore no sign that it's stable. In the other limit, if its carbon can also become graphite with no barrier, which may be too easy, the precursor alone first goes on depositing at 500 °C in rev-vdW-DF2. Only bare C atoms and chains become graphite, so any other fragments can jam the face, and delay that by over 100 K.", "rev-vdW-DF2": 0.0, "r²SCAN+rVV10": 0.0, "optB88-vdW": 0.0, "RPBE": 0.0}], "agreement": {"margin": 25.0, "all methods but RPBE": {"on_each_member's_sign": {"agree": 0, "disagree": 0, "too_close_to_tell": 2}, "on_each_pair's_order": {"agree": 0, "disagree": 0, "too_close_to_tell": 1}}, "all methods": {"on_each_member's_sign": {"agree": 0, "disagree": 0, "too_close_to_tell": 2}, "on_each_pair's_order": {"agree": 0, "disagree": 0, "too_close_to_tell": 1}}, "r²SCAN+rVV10 against rev-vdW-DF2": {"on_each_member's_sign": {"agree": 0, "disagree": 0, "too_close_to_tell": 2}, "on_each_pair's_order": {"agree": 0, "disagree": 0, "too_close_to_tell": 1}, "mean_difference": 0.0, "mean_absolute_difference_as_percent_of_the_mean_size": null, "mean_absolute_difference_in_changes_between_members_as_percent_of_their_mean_size": null}, "optB88-vdW against rev-vdW-DF2": {"on_each_member's_sign": {"agree": 0, "disagree": 0, "too_close_to_tell": 2}, "on_each_pair's_order": {"agree": 0, "disagree": 0, "too_close_to_tell": 1}, "mean_difference": 0.0, "mean_absolute_difference_as_percent_of_the_mean_size": null, "mean_absolute_difference_in_changes_between_members_as_percent_of_their_mean_size": null}, "RPBE against rev-vdW-DF2": {"on_each_member's_sign": {"agree": 0, "disagree": 0, "too_close_to_tell": 2}, "on_each_pair's_order": {"agree": 0, "disagree": 0, "too_close_to_tell": 1}, "mean_difference": 0.0, "mean_absolute_difference_as_percent_of_the_mean_size": null, "mean_absolute_difference_in_changes_between_members_as_percent_of_their_mean_size": null}}}]}